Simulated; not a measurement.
{"material": "P6₃mc BeO(10-10) on P6₃/mmc SrAgP(10-10)", "family": "junctions of semiconductors and insulators", "design": {"substrate": "SrAgP", "film": "BeO", "fit": 1}, "method": "One abrupt interface between two stoichiometric slabs in vacuum, at 0 K, with the film strained to the substrate. Indices are on the axes of each space group's standard setting. Each crystal was relaxed beforehand in r²SCAN+rVV10 in VASP. The learned potential PET-MAD ranked its faces and endings, and with D3 chose the arrangement, and but for magnetic metals and some other magnets set the film's thinning and inner displacements and each slab's far face, which DFT holds as they are. r²SCAN+rVV10 in our DFT code (PAW, 480 eV, dipole correction) relaxed up to 6 Å on each side of the interface, and the same atoms of each slab alone, for up to three pairs of endings. The values are those of the pair with the highest work of separation less the cost of its two cuts, which is the potential's less what the bare slabs gain in DFT. Band edges are those of the unstrained bulk crystals in HSE06, plus any spin–orbit shift from r²SCAN in VASP, lined up by the atoms' potentials in each slab's middle, and followed to the interface along any field there.", "check_against_measurements": {"summary": "The valence offsets were compared with published measurements on 103 pairs, whatever face was measured, and the conduction offsets on 40, many of them derived from measured gaps. They were 0.91 and 0.93 eV off (root mean square). Half of the valence offsets were within 0.38 eV, but 19 missed by over 1 eV, and the worst by 3.9 eV. Sorted afterwards, those with a face that is said to be made neutral by a partly filled plane, or with a warning of a field, did no better than predicting no change, and those with a gap of over 6 eV were about 1.2 eV off. The work and the dipole are unchecked. About a fifth of the library was added after this comparison: most of its magnets, ordered alloys and semimetals, every crystal of over 24 atoms, and those with Pr, Nd or a noble gas.", "properties": {"valence offset": {"bar": "missed, with a mean error in a change of 0.92 eV, against a bar of 0.35 and 1.76 for predicting no change", "least_change_taken_as_resolved": "0.95 eV"}, "conduction offset": {"bar": "missed, with a mean error in a change of 0.70 eV, against a bar of 0.35 and 1.42 for predicting no change", "least_change_taken_as_resolved": "0.95 eV"}}}, "warnings": ["Nothing tests how far the two crystals would react in time, or whether this interface could be grown. Other faces, endings or oxygen contents can give very different values."], "substrate": {"formula": "SrAgP", "space_group": "P6_3/mmc", "lattice_lengths_A": [4.394, 4.394, 8.251], "face": "(10-10)", "cells_in_the_ending": 1, "outer_planes_before_relaxing": "Ag, P at 1.3 Å, Sr₂ at 2.5 Å", "on_the_relaxed_bare_face": "each element's outermost atom lies at a depth of 0.0 Å for Ag, 1.0 Å for P and 2.3 Å for Sr", "hse06_gap_eV": 0.94, "r2scan_rvv10_gap_without_spin_orbit_coupling_eV": 0.6, "spin_orbit_coupling_included": true, "bare_ionisation_energy_eV": 3.63, "bare_electron_affinity_eV": 2.69}, "film": {"formula": "BeO", "space_group": "P6_3mc", "lattice_lengths_A": [2.689, 2.689, 4.366], "face": "(10-10)", "cells_in_the_ending": 1, "outer_planes_before_relaxing": "BeO, BeO at 0.8 Å, BeO at 2.3 Å", "on_the_relaxed_bare_face": "each element's outermost atom lies at a depth of 0.0 Å for O and 0.2 Å for Be", "note": "The lattice lengths are the unstrained crystal's, and the bare levels the strained film's.", "hse06_gap_eV": 9.59, "r2scan_rvv10_gap_without_spin_orbit_coupling_eV": 8.51, "spin_orbit_coupling_included": false, "bare_ionisation_energy_eV": 8.49, "bare_electron_affinity_eV": -1.1}, "fit": "3 cells of BeO(10-10) on 1 of SrAgP(10-10), with [0001] along [1-210], in 36.3 Å² and 120 atoms; the film is strained by +2.3% and +0.6% in the plane and −0.7% along its normal", "values": {"valence_offset_eV": -5.19, "conduction_offset_eV": 3.46, "work_of_separation_J_per_m2": 0.48, "shortest_distance_across_A": 2.3, "interface_dipole_eV": -0.33, "alignment": "straddling (type I), with the lower conduction edge in SrAgP and the higher valence edge in SrAgP"}, "standard_errors": {}, "definitions": {"valence_offset_eV": "The film's valence edge less the substrate's.", "conduction_offset_eV": "The film's conduction edge less the substrate's.", "work_of_separation_J_per_m2": "The energy to part the interface into two relaxed slabs, with the film still strained.", "shortest_distance_across_A": "The shortest distance between an atom of the substrate and one of the film.", "interface_dipole_eV": "How far joining raises the film's levels against the substrate's, from where a common vacuum level puts them."}, "search": ["the learned potential PET-MAD, with D3's dispersion, relaxed 32 placings, and has a work of separation of 0.72 J/m² for this one", "SrAgP ends, before relaxing and in one cell of its face, in Ag, P at 1.3 Å, Sr₂ at 2.5 Å", "BeO ends, before relaxing and in one cell of its face, in BeO, BeO at 0.8 Å, BeO at 2.3 Å"], "other_endings": [], "bonding": "shortest distance across 2.30 Å (O–Ag, the film's atom first); contacts within 1.17 times their covalent radii and 0.7 Å of both atoms' shortest: O–Ag 2.8 per nm² at 2.30 Å", "structure": {"cell_A": [[4.394, 0.0, 0.0], [0.0, 8.251, 0.0], [0.0, 0.0, 53.76]], "symbols": "Ag P Sr Sr Ag P Ag P Sr Sr Ag P Ag P Sr Sr Ag P Ag P Sr Sr Ag P Ag P Sr Sr Ag P Ag P Sr Sr P Ag Be O Be O Be O Be O Be O Be O Be O Be O Be O Be O Be O Be O Be O Be O Be O Be O Be O Be O Be O Be O Be O Be O Be O Be O Be O Be O Be O Be O Be O Be O Be O Be O Be O Be O Be O Be O Be O Be O Be O Be O Be O Be O", "substrate_atoms": 36, "positions_from_the_learned_potential_A": [[2.2, 6.19, 6.82], [0.0, 6.18, 7.8], [2.2, 0.01, 9.13], [2.2, 4.12, 9.13], [4.39, 6.19, 10.33], [4.39, 2.06, 10.23], [2.2, 2.06, 11.6], [2.19, 6.19, 11.6], [4.39, 0.0, 12.86], [4.39, 4.13, 12.86], [2.2, 6.19, 14.13], [2.2, 2.06, 14.13], [0.0, 2.06, 15.4], [0.0, 6.19, 15.4], [2.2, 0.0, 16.67], [2.2, 4.13, 16.67], [4.39, 6.19, 17.93], [4.39, 2.06, 17.93], [2.2, 2.06, 19.2], [2.2, 6.19, 19.2], [4.39, 0.0, 20.47], [4.39, 4.13, 20.47], [2.2, 6.19, 21.74], [2.2, 2.06, 21.74], [0.0, 2.06, 23.01], [0.0, 6.19, 23.01], [2.2, 0.0, 24.28], [2.2, 4.13, 24.28], [0.0, 6.19, 25.57], [4.39, 2.07, 25.5], [2.19, 2.06, 26.76], [2.19, 6.2, 26.89], [4.39, 0.01, 28.09], [4.38, 4.12, 28.07], [2.16, 2.09, 29.23], [4.31, 2.06, 30.32], [4.01, 5.97, 46.73], [2.52, 5.97, 46.94], [1.97, 4.6, 46.33], [0.29, 4.6, 46.28], [4.13, 4.6, 44.66], [2.49, 4.6, 44.67], [1.96, 5.97, 43.94], [0.29, 5.97, 43.95], [4.14, 5.97, 42.39], [2.48, 5.97, 42.38], [1.94, 4.6, 41.62], [0.28, 4.59, 41.63], [4.14, 4.6, 40.08], [2.48, 4.59, 40.07], [1.94, 5.97, 39.31], [0.28, 5.97, 39.32], [4.14, 5.97, 37.77], [2.48, 5.97, 37.76], [1.94, 4.6, 37.0], [0.28, 4.59, 37.01], [4.15, 4.6, 35.46], [2.49, 4.6, 35.43], [1.93, 3.22, 34.75], [0.29, 3.23, 34.72], [4.17, 5.97, 33.05], [2.49, 5.97, 33.08], [1.82, 4.59, 32.65], [0.32, 4.59, 32.42], [4.01, 0.47, 46.73], [2.52, 0.47, 46.94], [1.97, 7.35, 46.33], [0.29, 7.35, 46.28], [4.13, 7.35, 44.66], [2.49, 7.35, 44.67], [1.96, 0.47, 43.94], [0.29, 0.47, 43.95], [4.14, 0.47, 42.39], [2.48, 0.47, 42.38], [1.94, 7.35, 41.62], [0.28, 7.34, 41.63], [4.14, 7.35, 40.08], [2.48, 7.34, 40.07], [1.94, 0.47, 39.31], [0.28, 0.47, 39.32], [4.14, 0.47, 37.77], [2.48, 0.47, 37.76], [1.94, 7.35, 37.0], [0.28, 7.34, 37.01], [4.15, 7.34, 35.46], [2.49, 7.34, 35.43], [1.93, 5.97, 34.74], [0.3, 5.97, 34.69], [4.16, 0.44, 33.11], [2.5, 0.47, 33.09], [1.82, 7.35, 32.65], [0.32, 7.35, 32.41], [4.01, 3.22, 46.73], [2.52, 3.22, 46.94], [1.97, 1.85, 46.33], [0.29, 1.85, 46.28], [4.13, 1.85, 44.66], [2.49, 1.85, 44.67], [1.96, 3.22, 43.94], [0.29, 3.22, 43.95], [4.14, 3.22, 42.39], [2.48, 3.22, 42.38], [1.94, 1.85, 41.62], [0.28, 1.84, 41.63], [4.14, 1.85, 40.08], [2.48, 1.84, 40.07], [1.94, 3.22, 39.31], [0.28, 3.22, 39.32], [4.14, 3.22, 37.77], [2.48, 3.22, 37.76], [1.94, 1.85, 37.0], [0.28, 1.84, 37.01], [4.15, 1.84, 35.47], [2.49, 1.84, 35.43], [1.93, 0.47, 34.74], [0.29, 0.46, 34.71], [4.17, 3.25, 33.12], [2.5, 3.22, 33.11], [1.85, 1.85, 32.64], [0.33, 1.85, 32.51]], "relaxed_positions_A": [[2.2, 6.19, 6.82], [0.0, 6.18, 7.8], [2.2, 0.01, 9.13], [2.2, 4.12, 9.13], [4.39, 6.19, 10.33], [4.39, 2.06, 10.23], [2.2, 2.06, 11.6], [2.19, 6.19, 11.6], [4.39, 0.0, 12.86], [4.39, 4.13, 12.86], [2.2, 6.19, 14.13], [2.2, 2.06, 14.13], [0.0, 2.06, 15.4], [0.0, 6.19, 15.4], [2.2, 0.0, 16.67], [2.2, 4.13, 16.67], [4.39, 6.19, 17.93], [4.39, 2.06, 17.93], [2.2, 2.06, 19.2], [2.2, 6.19, 19.2], [4.39, 0.0, 20.47], [4.39, 4.13, 20.47], [2.2, 6.19, 21.74], [2.2, 2.06, 21.74], [0.0, 2.06, 23.01], [0.0, 6.19, 23.01], [2.2, 0.0, 24.28], [2.2, 4.13, 24.28], [-0.0, 6.18, 25.54], [4.38, 2.06, 25.54], [2.19, 2.06, 26.79], [2.19, 6.19, 26.89], [4.38, -0.01, 28.01], [4.38, 4.13, 28.02], [2.11, 2.07, 29.31], [4.27, 2.04, 30.3], [4.04, 5.98, 46.75], [2.55, 5.98, 46.95], [2.0, 4.61, 46.35], [0.32, 4.61, 46.3], [4.16, 4.61, 44.67], [2.52, 4.61, 44.69], [1.99, 5.98, 43.96], [0.32, 5.98, 43.96], [4.17, 5.98, 42.41], [2.51, 5.98, 42.4], [1.97, 4.61, 41.64], [0.31, 4.6, 41.65], [4.17, 4.61, 40.09], [2.51, 4.6, 40.09], [1.97, 5.98, 39.33], [0.31, 5.98, 39.33], [4.17, 5.98, 37.78], [2.51, 5.98, 37.77], [1.97, 4.61, 37.01], [0.31, 4.6, 37.02], [4.18, 4.61, 35.46], [2.51, 4.61, 35.45], [1.96, 3.23, 34.73], [0.32, 3.24, 34.74], [4.19, 5.98, 33.05], [2.52, 5.98, 33.09], [1.85, 4.6, 32.62], [0.35, 4.6, 32.45], [4.04, 0.48, 46.75], [2.55, 0.48, 46.95], [2.0, 7.36, 46.35], [0.32, 7.36, 46.3], [4.16, 7.36, 44.67], [2.52, 7.36, 44.69], [1.99, 0.48, 43.96], [0.32, 0.48, 43.96], [4.17, 0.48, 42.41], [2.51, 0.48, 42.4], [1.97, 7.36, 41.64], [0.31, 7.35, 41.65], [4.17, 7.36, 40.09], [2.51, 7.35, 40.09], [1.97, 0.48, 39.33], [0.31, 0.48, 39.33], [4.17, 0.48, 37.78], [2.51, 0.48, 37.77], [1.97, 7.36, 37.01], [0.31, 7.35, 37.02], [4.18, 7.35, 35.46], [2.51, 7.35, 35.45], [1.96, 5.98, 34.73], [0.32, 5.98, 34.72], [4.19, 0.46, 33.1], [2.52, 0.48, 33.1], [1.85, 7.36, 32.63], [0.35, 7.36, 32.44], [4.04, 3.23, 46.75], [2.55, 3.23, 46.95], [2.0, 1.86, 46.35], [0.32, 1.85, 46.3], [4.16, 1.85, 44.67], [2.52, 1.86, 44.69], [1.99, 3.23, 43.96], [0.32, 3.23, 43.96], [4.17, 3.23, 42.41], [2.51, 3.23, 42.4], [1.97, 1.86, 41.64], [0.31, 1.85, 41.65], [4.17, 1.86, 40.09], [2.51, 1.85, 40.09], [1.97, 3.23, 39.33], [0.31, 3.23, 39.33], [4.17, 3.23, 37.78], [2.51, 3.23, 37.77], [1.97, 1.86, 37.01], [0.31, 1.85, 37.02], [4.18, 1.85, 35.46], [2.51, 1.85, 35.45], [1.96, 0.48, 34.73], [0.32, 0.47, 34.73], [4.19, 3.25, 33.11], [2.52, 3.23, 33.11], [1.89, 1.86, 32.54], [0.36, 1.86, 32.55]], "largest_force_eV_per_A": 0.045}, "run_times": ["structure search with the learned potential PET-MAD and D3 (120 atoms): 270 s on 16 vCPUs (Intel Xeon).", "r²SCAN+rVV10 potentials and edges of a bulk crystal in our DFT code, 2 runs (4 to 6 atoms): 3 to 4 s each on 16 vCPUs (AMD EPYC).", "HSE06 band edges of a bulk crystal in our DFT code, 2 runs (4 to 6 atoms): 4 to 20 s each on 16 vCPUs (AMD EPYC, Intel Xeon).", "r²SCAN+rVV10 relaxation of a slab in our DFT code, 3 runs (36 to 120 atoms): 33 to 454 s each on 16 vCPUs (AMD EPYC, Intel Xeon).", "r²SCAN+rVV10 single point of a slab in our DFT code, 3 runs (36 to 120 atoms): 24 to 134 s each on 16 vCPUs (AMD EPYC, Intel Xeon)."]}